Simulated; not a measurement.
{"formula": "Fr2Mn3S4", "space_group": "Ibam", "property": "altermagnetism and spin splitting", "method": {"name": "r²SCAN+rVV10", "program": "dft", "known_error": "Its classing of a given order agreed with a second analysis for all 137 antiferromagnets in our tests, so it is as sure as the calculated order and structure."}, "notes": ["The values leave out spin–orbit coupling.", "The remaining notes are on the crystal's structure and ground state.", "Nearly all the compounds of Fr from which the hull is built are copies of like elements' compounds, so a missing competing phase is likelier than usual.", "Without a U, the gap in r²SCAN+rVV10 of a compound with moments on an open d shell can be several times too narrow.", "r²SCAN+rVV10 can choose the wrong magnetic order, or give one to a crystal that really has none."], "values": {"is_altermagnet": false, "largest_spin_moment_within_a_sphere_μB": 4.12}, "structure": {"cell": {"a": 5.844, "b": 11.468, "c": 14.295}, "sites": [["Fr", "8j", 0.2356, 0.3792, 0], ["Mn", "4a", 0, 0, 0.25], ["Mn", "8g", 0, 0.2619, 0.25], ["S", "16k", 0.2264, 0.1329, 0.157]], "relaxed_in": "r²SCAN+rVV10", "starting_structure": "a guess, made by putting other elements into another crystal's structure, with its cell estimated from like compounds, by learned potentials and a fit to DFT's volumes"}, "ground_state": {"method": "r²SCAN+rVV10", "program": "dft", "energy_above_hull_meV_per_atom": 0, "magnetic_order": "antiferromagnetic"}, "notes_on_the_results": {"notes": ["In the calculated order, spins are opposed in all of the Mn2–Mn2 pairs at 2.93 Å and in all of the Mn1–Mn2 pairs at 3.00 Å. An element's sites are numbered as they come in the structure. The real crystal's pattern can be another.", "It isn't an altermagnet, since an inversion takes one spin's atoms to the other's, which makes the two spins' bands the same at every k-point. None of the orders that were searched is one."]}}